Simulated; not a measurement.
{"material": "Cmcm ZrSi(010) on Fm-3m NiO(100)", "family": "metals on semiconductors and insulators", "design": {"substrate": "NiO", "film": "ZrSi", "fit": 1}, "method": "One abrupt interface between two stoichiometric slabs in vacuum, at 0 K, with the film strained to the substrate. Indices are on the axes of each space group's standard setting. Each crystal was relaxed beforehand in r²SCAN+rVV10 in VASP. The learned potential PET-MAD ranked its faces and endings, and with D3 chose the arrangement, and but for magnetic metals and some other magnets set the film's thinning and inner displacements and each slab's far face, which DFT holds as they are. r²SCAN+rVV10 in our DFT code (PAW, 480 eV, dipole correction) relaxed up to 6 Å on each side of the interface, and the same atoms of each slab alone, for up to three pairs of endings. The values are those of the pair with the highest work of separation less the cost of its two cuts, which is the potential's less what the bare slabs gain in DFT. Band edges are those of the unstrained bulk crystals in HSE06, plus any spin–orbit shift from r²SCAN in VASP, lined up by the atoms' potentials in each slab's middle, and followed to the interface along any field there.", "check_against_measurements": {"summary": "The barriers were compared with published measurements on 249 pairs, whatever face was measured and with a pair's two barriers related by its measured gap, and were 0.45 eV off for electrons and 0.53 for holes (root mean square), with the largest misses on wide gaps. Their differences between two substrates under one metal beat predicting none, though for electrons only narrowly without the gaps of over 5 eV, but those between two metals on one substrate didn't: they were 0.44 eV off against 0.38, though 70% of those measured at 0.2 eV or more had the right sign. The works were compared with those of 62 pairs, mostly from liquid drops on ceramics or glass and then raised by 28% (the median by which the solid metals' calculated surface energies exceed their liquids' measured surface tensions), and were 0.76 J/m² too high on average, most of all on nitrides, SiC and diamond, and their differences were worse than predicting none (1.04 against 0.54 J/m²). The dipole is unchecked. Where two metals' barriers were calculated to differ by 0.65 eV or more, the measured difference was typically a third of that, so a ranking of metals is the calculation's, and may not hold in real contacts. The 25 electron barriers that were calculated at 0.6 eV or less, with 1.5 eV or more for holes, were 0.5 eV too low on average. About a fifth of the library was added after this comparison: most of its magnets, ordered alloys and semimetals, every crystal of over 24 atoms, and those with Pr, Nd or a noble gas. Eleven electron barriers with those metals, seven of them Cr's, were then 0.77 eV off, or 0.43 without Cr on BN, which was 2.2 eV too low. Three more were stopped unfinished.", "properties": {"electron barrier": {"bar": "missed, with an error in a change of substrate of 0.63 eV, against a bar of 0.40 and 1.31 for predicting no change", "least_change_taken_as_resolved": "0.65 eV"}, "hole barrier": {"bar": "missed, with an error in a change of substrate of 0.80 eV, against a bar of 0.40 and 1.71 for predicting no change", "least_change_taken_as_resolved": "0.8 eV"}}, "failed": {"a barrier's change between two metals on one substrate": "an error of 0.44 eV, against a bar of 0.40 and 0.38 for predicting no change", "work of separation": "an error in a change of 1.04 J/m², against a bar of 0.45 and 0.54 for predicting no change"}}, "known_limit": "Against measurements of liquid metals on crystals with a gap, this method's works of separation did worse than predicting no change. They are those of ideal, clean faces, and can be many times the measured ones, above all on diamond, SiC and nitrides. Our DFT code often warns that a k-mesh, which is shifted off Γ, lacks the crystal's symmetry. For 107 bulk crystals with that warning, the HSE06 gaps were within 0.1 eV of VASP's. Its effect on the slabs is untested.", "warnings": ["HSE06 can miss a magnet's gap by over 1 eV. It makes those of iron(III)'s and chromium(III)'s oxides too wide, and those of manganese(II)'s compounds too narrow.", "Nothing tests how far the two crystals would react in time, or whether this interface could be grown. Other faces, endings or oxygen contents can give very different values."], "substrate": {"formula": "NiO", "space_group": "Fm-3m", "lattice_lengths_A": [4.149, 4.149, 4.149], "face": "(100)", "cells_in_the_ending": 1, "outer_planes_before_relaxing": "Ni₂O₂, Ni₂O₂ at 2.1 Å", "on_the_relaxed_bare_face": "each element's outermost atom lies at a depth of 0.0 Å for O and 0.0 Å for Ni", "space_group_note": "The group is that without the spins. The cell was relaxed in a magnetic order of lower symmetry.", "hse06_gap_eV": 4.63, "r2scan_rvv10_gap_without_spin_orbit_coupling_eV": 2.4, "spin_orbit_coupling_included": false, "bare_ionisation_energy_eV": 6.06, "bare_electron_affinity_eV": 1.43}, "film": {"formula": "ZrSi", "space_group": "Cmcm", "lattice_lengths_A": [3.763, 9.933, 3.751], "face": "(010)", "cells_in_the_ending": 1, "outer_planes_before_relaxing": "Si, Zr at 0.7 Å, Zr at 2.7 Å", "on_the_relaxed_bare_face": "each element's outermost atom lies at a depth of 0.0 Å for Si and 0.5 Å for Zr", "note": "The lattice lengths are the unstrained crystal's, and the bare levels the strained film's.", "bare_work_function_eV": 4.54}, "fit": "5 cells of ZrSi(010) on 4 of NiO(100), with [20-1] along [001], in 68.9 Å² and 204 atoms; the film is strained by −1.1% and −1.3% in the plane and +0.6% along its normal", "values": {"electron_barrier_eV": 2.62, "hole_barrier_eV": 2.0, "work_of_separation_J_per_m2": 1.48, "shortest_distance_across_A": 1.77, "interface_dipole_eV": 0.49}, "standard_errors": {}, "definitions": {"electron_barrier_eV": "The substrate's conduction edge less the Fermi level.", "hole_barrier_eV": "The Fermi level less the substrate's valence edge.", "work_of_separation_J_per_m2": "The energy to part the interface into two relaxed slabs, with the film still strained.", "shortest_distance_across_A": "The shortest distance between an atom of the substrate and one of the film.", "interface_dipole_eV": "How far joining raises the film's levels against the substrate's, from where a common vacuum level puts them."}, "search": ["the learned potential PET-MAD, with D3's dispersion, relaxed 32 placings, and has a work of separation of 0.72 J/m² for this one", "NiO ends, before relaxing and in one cell of its face, in Ni₂O₂, Ni₂O₂ at 2.1 Å", "ZrSi ends, before relaxing and in one cell of its face, in Si, Zr at 0.7 Å, Zr at 2.7 Å", "the potential has no spin, and was given Mg in place of Ni"], "other_endings": [], "bonding": "shortest distance across 1.77 Å (Si–O, the film's atom first); contacts within 1.17 times their covalent radii and 0.7 Å of both atoms' shortest: Si–O 1.5 per nm² at 1.77 Å, Zr–O 1.5 per nm² at 2.14 Å, Si–Ni 5.8 per nm² at 2.41–2.42 Å, Zr–Ni 5.8 per nm² at 3.02–3.04 Å", "magnetism": ["bulk NiO is antiferromagnetic, with 1.6 µB on Ni, which came lowest from 3 collinear starts in VASP's r²SCAN before it was relaxed, by 170 meV for each magnetic atom; longer and non-collinear orders weren't tried, and the real crystal's may differ", "in our DFT code's spheres, which differ from VASP's, its magnetic atoms nearest the interface have 1.4 µB on Ni, against 1.6 µB on Ni at the bare face; inside the slab they have 1.6 µB on Ni", "NiO's cells are counted as magnetic ones, and its slab's moments needn't cancel", "with spins started as in the bulk, the joined cell has 0.0 µB, and its parts 0.0"], "moments_of_the_structures_atoms_bohr_magnetons": [1.56, 0.06, -1.56, -0.06, 1.58, -0.03, -1.58, 0.03, 1.57, -0.0, -1.57, 0.0, 1.57, -0.0, -1.57, 0.0, 1.57, 0.0, -1.57, 0.0, 1.57, 0.0, -1.57, -0.0, 1.56, -0.01, -1.57, -0.02, 1.55, 0.0, -1.56, -0.01, 1.45, -0.02, -1.45, 0.06, 1.56, 0.06, -1.56, -0.06, 1.58, -0.03, -1.58, 0.03, 1.57, -0.0, -1.57, 0.0, 1.57, -0.0, -1.57, 0.0, 1.57, -0.0, -1.57, 0.0, 1.57, 0.0, -1.57, -0.0, 1.57, -0.01, -1.56, 0.01, 1.54, 0.02, -1.55, 0.0, 1.41, -0.04, -1.42, 0.06, 1.56, 0.06, -1.56, -0.06, 1.58, -0.03, -1.58, 0.03, 1.57, -0.0, -1.57, 0.0, 1.57, -0.0, -1.57, 0.0, 1.57, -0.0, -1.57, 0.0, 1.57, 0.0, -1.57, -0.0, 1.56, -0.01, -1.57, 0.01, 1.54, 0.0, -1.55, -0.02, 1.45, -0.05, -1.45, 0.06, 1.56, 0.06, -1.56, -0.06, 1.58, -0.03, -1.58, 0.03, 1.57, -0.0, -1.57, 0.0, 1.57, -0.0, -1.57, 0.0, 1.57, 0.0, -1.57, 0.0, 1.57, 0.0, -1.57, -0.0, 1.57, -0.01, -1.56, -0.01, 1.55, 0.02, -1.57, 0.0, 1.42, -0.03, -1.41, 0.04, 0.0, 0.0, 0.0, -0.0, 0.0, 0.0, -0.0, -0.0, -0.0, 0.0, 0.0, -0.0, 0.0, 0.0, 0.0, 0.0, -0.0, -0.0, 0.0, 0.0, -0.0, 0.0, -0.01, 0.02, -0.0, -0.0, -0.0, 0.0, 0.0, 0.0, 0.0, -0.0, 0.0, 0.0, 0.01, -0.02, -0.0, 0.0, 0.0, -0.0, -0.0, 0.0, 0.0, -0.0, 0.0, -0.01, 0.01, 0.01, 0.0, -0.0, 0.0, -0.0, 0.0, 0.0, -0.0, 0.0, -0.0, -0.0, -0.01, -0.01], "structure": {"cell_A": [[5.873, 5.862, 0.0], [-5.873, 5.862, 0.0], [0.0, 0.0, 46.08]], "symbols": "Ni O Ni O Ni O Ni O Ni O Ni O Ni O Ni O Ni O Ni O Ni O Ni O Ni O Ni O Ni O Ni O Ni O Ni O Ni O Ni O Ni O Ni O Ni O Ni O Ni O Ni O Ni O Ni O Ni O Ni O Ni O Ni O Ni O Ni O Ni O Ni O Ni O Ni O Ni O Ni O Ni O Ni O Ni O Ni O Ni O Ni O Ni O Ni O Ni O Ni O Ni O Ni O Ni O Ni O Ni O Ni O Ni O Ni O Ni O Ni O Ni O Ni O Ni O Ni O Ni O Ni O Ni O Ni O Ni O Ni O Ni O Ni O Si Zr Zr Si Si Zr Zr Si Si Zr Zr Si Si Zr Zr Si Si Zr Zr Si Si Zr Zr Si Si Zr Zr Si Si Zr Zr Si Si Zr Zr Si Si Zr Zr Si Si Zr Zr Si Si Zr Zr Si Si Zr Zr Si Si Zr Zr Si Si Zr Zr Si", "substrate_atoms": 144, "positions_from_the_learned_potential_A": [[2.93, 5.84, 6.54], [-1.47, 7.3, 6.53], [-2.94, 8.77, 6.55], [-1.47, 10.24, 6.53], [-1.47, 7.3, 8.64], [-2.94, 8.77, 8.66], [-1.47, 10.23, 8.64], [2.93, 5.84, 8.66], [-2.94, 8.77, 10.75], [-1.47, 10.23, 10.76], [2.94, 5.84, 10.75], [-1.47, 7.3, 10.76], [-1.47, 10.23, 12.86], [2.94, 5.84, 12.86], [-1.47, 7.3, 12.86], [-2.94, 8.77, 12.86], [2.94, 5.84, 14.93], [-1.47, 7.31, 14.93], [-2.94, 8.77, 14.93], [-1.47, 10.24, 14.93], [-1.47, 7.31, 17.0], [-2.94, 8.78, 17.0], [-1.47, 10.24, 17.0], [2.94, 5.85, 17.0], [-2.94, 8.78, 19.12], [-1.46, 10.25, 19.08], [2.94, 5.85, 19.13], [-1.47, 7.31, 19.08], [-1.46, 10.25, 21.23], [2.95, 5.85, 21.2], [-1.47, 7.31, 21.2], [-2.93, 8.78, 21.18], [-2.94, 5.87, 23.33], [-1.46, 7.31, 23.25], [-2.92, 8.79, 23.33], [-1.44, 10.23, 23.29], [-0.0, 5.84, 6.54], [-4.41, 7.3, 6.53], [-0.0, 2.91, 6.55], [1.47, 4.37, 6.53], [-4.41, 7.3, 8.64], [-0.0, 2.91, 8.66], [1.47, 4.37, 8.64], [-0.0, 5.84, 8.66], [-0.0, 2.91, 10.75], [1.47, 4.37, 10.76], [-0.0, 5.84, 10.75], [-4.41, 7.3, 10.76], [1.47, 4.37, 12.86], [0.0, 5.84, 12.86], [-4.4, 7.3, 12.86], [0.0, 2.91, 12.86], [0.0, 5.84, 14.93], [-4.4, 7.31, 14.93], [0.0, 2.91, 14.93], [1.47, 4.38, 14.93], [-4.4, 7.31, 17.0], [0.0, 2.92, 17.0], [1.47, 4.38, 17.0], [0.0, 5.85, 17.0], [-0.0, 2.91, 19.13], [1.47, 4.38, 19.09], [0.0, 5.84, 19.12], [-4.41, 7.31, 19.08], [1.47, 4.38, 21.23], [-0.0, 5.84, 21.18], [-4.41, 7.32, 21.24], [-0.01, 2.91, 21.2], [0.02, 11.7, 23.4], [-4.38, 7.34, 23.29], [0.01, 2.93, 23.41], [1.47, 4.38, 23.27], [-0.0, 11.7, 6.54], [1.47, 7.3, 6.53], [-0.0, 8.77, 6.55], [1.47, 10.24, 6.53], [1.47, 7.3, 8.64], [-0.0, 8.77, 8.66], [1.47, 10.23, 8.64], [-0.0, 11.7, 8.66], [-0.0, 8.77, 10.75], [1.47, 10.23, 10.76], [-0.0, 11.7, 10.75], [1.47, 7.3, 10.76], [1.47, 10.23, 12.86], [0.0, 11.7, 12.86], [1.47, 7.3, 12.86], [0.0, 8.77, 12.86], [0.0, 11.7, 14.93], [1.47, 7.31, 14.93], [0.0, 8.77, 14.93], [1.47, 10.24, 14.93], [1.47, 7.31, 17.0], [0.0, 8.78, 17.0], [1.47, 10.24, 17.0], [0.0, 11.71, 17.0], [0.0, 8.78, 19.12], [1.47, 10.24, 19.09], [-0.0, 11.71, 19.13], [1.47, 7.31, 19.08], [1.47, 10.24, 21.23], [-0.0, 11.72, 21.2], [1.48, 7.31, 21.24], [0.01, 8.78, 21.18], [-0.02, 5.84, 23.34], [1.46, 7.29, 23.3], [0.01, 8.76, 23.33], [1.47, 10.24, 23.27], [-2.94, 5.84, 6.54], [4.4, 7.3, 6.53], [2.93, 8.77, 6.55], [-1.47, 4.37, 6.53], [4.4, 7.3, 8.64], [2.93, 8.77, 8.66], [-1.47, 4.37, 8.64], [-2.94, 5.84, 8.66], [2.94, 8.77, 10.75], [-1.47, 4.37, 10.76], [-2.94, 5.84, 10.75], [4.4, 7.3, 10.76], [-1.47, 4.37, 12.86], [-2.94, 5.84, 12.86], [4.4, 7.3, 12.86], [2.94, 8.77, 12.86], [-2.94, 5.84, 14.93], [4.4, 7.31, 14.93], [2.94, 8.77, 14.93], [-1.47, 4.38, 14.93], [4.4, 7.31, 17.0], [2.94, 8.78, 17.0], [-1.47, 4.38, 17.0], [-2.94, 5.85, 17.0], [2.94, 8.77, 19.13], [-1.47, 4.38, 19.08], [-2.94, 5.85, 19.12], [4.41, 7.31, 19.09], [-1.47, 4.38, 21.24], [-2.94, 5.85, 21.18], [4.41, 7.31, 21.26], [2.94, 8.77, 21.2], [2.93, 5.83, 23.4], [4.41, 7.31, 23.4], [2.93, 8.78, 23.41], [-1.49, 4.4, 23.3], [0.92, 6.13, 39.55], [-1.42, 7.3, 39.01], [0.93, 6.13, 36.84], [-1.42, 7.31, 36.22], [-0.84, 5.55, 34.66], [0.34, 7.89, 33.97], [-0.84, 5.55, 31.9], [0.34, 7.89, 31.21], [0.92, 6.14, 29.65], [-1.42, 7.31, 29.01], [0.92, 6.16, 26.89], [-1.42, 7.3, 26.19], [-2.6, 4.96, 39.55], [-4.95, 6.13, 39.01], [-2.6, 4.96, 36.84], [-4.95, 6.13, 36.22], [-4.36, 4.37, 34.66], [-3.19, 6.72, 33.97], [-4.36, 4.38, 31.9], [-3.18, 6.72, 31.21], [-2.59, 4.96, 29.65], [-4.95, 6.13, 29.03], [-2.57, 4.96, 26.89], [-4.94, 6.09, 26.33], [-0.25, 9.65, 39.55], [3.27, 4.96, 39.01], [-0.25, 9.65, 36.84], [3.28, 4.96, 36.22], [-2.01, 9.06, 34.66], [5.04, 5.55, 33.97], [-2.01, 9.07, 31.9], [5.04, 5.55, 31.21], [-0.25, 9.65, 29.66], [3.27, 4.96, 29.03], [-0.28, 9.65, 26.9], [3.23, 4.95, 26.33], [2.1, 2.61, 39.55], [-0.25, 3.78, 39.01], [2.1, 2.61, 36.84], [-0.25, 3.79, 36.22], [0.34, 2.03, 34.66], [1.51, 4.38, 33.97], [0.34, 2.03, 31.9], [1.51, 4.38, 31.21], [2.1, 2.62, 29.66], [-0.24, 3.79, 29.03], [2.1, 2.59, 26.9], [-0.21, 3.79, 26.33], [-1.42, 1.44, 39.55], [2.1, 8.47, 39.01], [-1.42, 1.44, 36.84], [2.1, 8.48, 36.22], [2.69, 6.72, 34.66], [-2.01, 3.2, 33.97], [2.69, 6.72, 31.9], [-2.01, 3.2, 31.21], [-1.42, 1.44, 29.61], [2.1, 8.48, 29.03], [-1.43, 1.44, 26.73], [2.09, 8.52, 26.33]], "relaxed_positions_A": [[2.93, 5.84, 6.54], [-1.47, 7.3, 6.53], [-2.94, 8.77, 6.55], [-1.47, 10.24, 6.53], [-1.47, 7.3, 8.64], [-2.94, 8.77, 8.66], [-1.47, 10.23, 8.64], [2.93, 5.84, 8.66], [-2.94, 8.77, 10.75], [-1.47, 10.23, 10.76], [2.94, 5.84, 10.75], [-1.47, 7.3, 10.76], [-1.47, 10.23, 12.86], [2.94, 5.84, 12.86], [-1.47, 7.3, 12.86], [-2.94, 8.77, 12.86], [2.94, 5.84, 14.93], [-1.47, 7.31, 14.93], [-2.94, 8.77, 14.93], [-1.47, 10.24, 14.93], [-1.47, 7.31, 17.0], [-2.94, 8.78, 17.0], [-1.47, 10.24, 17.0], [2.94, 5.85, 17.0], [-2.93, 8.79, 19.09], [-1.46, 10.25, 19.08], [2.95, 5.85, 19.09], [-1.47, 7.32, 19.09], [-1.44, 10.26, 21.17], [2.97, 5.87, 21.19], [-1.46, 7.33, 21.15], [-2.9, 8.78, 21.17], [-3.03, 5.87, 23.31], [-1.46, 7.33, 23.47], [-2.91, 8.9, 23.31], [-1.37, 10.23, 23.18], [-0.0, 5.84, 6.54], [-4.41, 7.3, 6.53], [-0.0, 2.91, 6.55], [1.47, 4.37, 6.53], [-4.41, 7.3, 8.64], [-0.0, 2.91, 8.66], [1.47, 4.37, 8.64], [-0.0, 5.84, 8.66], [-0.0, 2.91, 10.75], [1.47, 4.37, 10.76], [-0.0, 5.84, 10.75], [-4.41, 7.3, 10.76], [1.47, 4.37, 12.86], [0.0, 5.84, 12.86], [-4.4, 7.3, 12.86], [0.0, 2.91, 12.86], [0.0, 5.84, 14.93], [-4.4, 7.31, 14.93], [0.0, 2.91, 14.93], [1.47, 4.38, 14.93], [-4.4, 7.31, 17.0], [0.0, 2.92, 17.0], [1.47, 4.38, 17.0], [0.0, 5.85, 17.0], [-0.0, 2.92, 19.1], [1.47, 4.39, 19.08], [-0.0, 5.85, 19.09], [-4.4, 7.32, 19.08], [1.47, 4.4, 21.13], [-0.03, 5.87, 21.17], [-4.4, 7.36, 21.17], [-0.02, 2.93, 21.19], [0.04, 11.7, 23.34], [-4.36, 7.43, 23.18], [0.03, 2.97, 23.34], [1.47, 4.4, 23.08], [-0.0, 11.7, 6.54], [1.47, 7.3, 6.53], [-0.0, 8.77, 6.55], [1.47, 10.24, 6.53], [1.47, 7.3, 8.64], [-0.0, 8.77, 8.66], [1.47, 10.23, 8.64], [-0.0, 11.7, 8.66], [-0.0, 8.77, 10.75], [1.47, 10.23, 10.76], [-0.0, 11.7, 10.75], [1.47, 7.3, 10.76], [1.47, 10.23, 12.86], [0.0, 11.7, 12.86], [1.47, 7.3, 12.86], [0.0, 8.77, 12.86], [0.0, 11.7, 14.93], [1.47, 7.31, 14.93], [0.0, 8.77, 14.93], [1.47, 10.24, 14.93], [1.47, 7.31, 17.0], [0.0, 8.78, 17.0], [1.47, 10.24, 17.0], [0.0, 11.71, 17.0], [0.01, 8.78, 19.09], [1.47, 10.25, 19.08], [0.0, 11.72, 19.1], [1.47, 7.31, 19.08], [1.47, 10.26, 21.13], [0.0, 11.75, 21.19], [1.47, 7.3, 21.18], [-0.01, 8.76, 21.17], [-0.01, 5.75, 23.31], [1.44, 7.23, 23.18], [0.11, 8.77, 23.3], [1.47, 10.25, 23.08], [-2.94, 5.84, 6.54], [4.4, 7.3, 6.53], [2.93, 8.77, 6.55], [-1.47, 4.37, 6.53], [4.4, 7.3, 8.64], [2.93, 8.77, 8.66], [-1.47, 4.37, 8.64], [-2.94, 5.84, 8.66], [2.94, 8.77, 10.75], [-1.47, 4.37, 10.76], [-2.94, 5.84, 10.75], [4.4, 7.3, 10.76], [-1.47, 4.37, 12.86], [-2.94, 5.84, 12.86], [4.4, 7.3, 12.86], [2.94, 8.77, 12.86], [-2.94, 5.84, 14.93], [4.4, 7.31, 14.93], [2.94, 8.77, 14.93], [-1.47, 4.38, 14.93], [4.4, 7.31, 17.0], [2.94, 8.78, 17.0], [-1.47, 4.38, 17.0], [-2.94, 5.85, 17.0], [2.94, 8.78, 19.1], [-1.47, 4.39, 19.08], [-2.94, 5.86, 19.09], [4.41, 7.32, 19.1], [-1.49, 4.4, 21.17], [-2.92, 5.89, 21.18], [4.41, 7.33, 21.19], [2.95, 8.76, 21.19], [2.93, 5.82, 23.34], [4.42, 7.32, 23.43], [2.91, 8.81, 23.35], [-1.55, 4.43, 23.18], [0.9, 6.13, 38.81], [-1.44, 7.31, 38.28], [0.91, 6.14, 36.1], [-1.44, 7.31, 35.48], [-0.86, 5.55, 33.92], [0.32, 7.9, 33.24], [-0.86, 5.55, 31.16], [0.32, 7.9, 30.48], [0.9, 6.14, 28.91], [-1.44, 7.31, 28.22], [0.94, 6.21, 26.14], [-1.44, 7.32, 25.24], [-2.62, 4.96, 38.81], [-4.97, 6.13, 38.28], [-2.62, 4.96, 36.1], [-4.97, 6.14, 35.48], [-4.38, 4.38, 33.92], [-3.21, 6.73, 33.24], [-4.38, 4.38, 31.16], [-3.21, 6.72, 30.48], [-2.61, 4.97, 28.91], [-4.96, 6.13, 28.28], [-2.56, 4.94, 26.16], [-4.92, 6.04, 25.57], [-0.27, 9.65, 38.81], [3.25, 4.96, 38.28], [-0.27, 9.65, 36.1], [3.25, 4.97, 35.48], [-2.03, 9.07, 33.92], [5.01, 5.55, 33.24], [-2.03, 9.07, 31.16], [5.02, 5.55, 30.48], [-0.27, 9.65, 28.92], [3.26, 4.96, 28.28], [-0.33, 9.69, 26.17], [3.16, 4.9, 25.56], [2.08, 2.62, 38.81], [-0.27, 3.79, 38.28], [2.08, 2.62, 36.1], [-0.27, 3.79, 35.48], [0.32, 2.03, 33.92], [1.49, 4.38, 33.24], [0.32, 2.04, 31.16], [1.49, 4.38, 30.48], [2.08, 2.62, 28.91], [-0.27, 3.8, 28.29], [2.04, 2.55, 26.15], [-0.18, 3.85, 25.57], [-1.45, 1.44, 38.81], [2.08, 8.48, 38.28], [-1.44, 1.45, 36.1], [2.08, 8.48, 35.48], [2.67, 6.72, 33.92], [-2.03, 3.21, 33.24], [2.67, 6.73, 31.16], [-2.03, 3.21, 30.48], [-1.44, 1.45, 28.87], [2.07, 8.49, 28.28], [-1.45, 1.45, 25.57], [2.02, 8.58, 25.58]], "largest_force_eV_per_A": 0.078}, "run_times": ["structure search with the learned potential PET-MAD and D3 (204 atoms): 344 s on 16 vCPUs (AMD EPYC).", "r²SCAN+rVV10 potentials and edges of a bulk crystal in our DFT code (4 atoms): 7 s on 16 vCPUs (AMD EPYC).", "HSE06 band edges of a bulk crystal in our DFT code (4 atoms): 9 s on 16 vCPUs (AMD EPYC).", "r²SCAN+rVV10 relaxation of a slab in our DFT code, 4 runs (60 to 204 atoms): 48 to 3,132 s each on 16 vCPUs (AMD EPYC, Intel Xeon).", "r²SCAN+rVV10 single point of a slab in our DFT code (204 atoms): 580 s on 60 vCPUs (Intel Xeon).", "r²SCAN+rVV10 single point of a slab in our DFT code, 2 runs (60 to 144 atoms): 45 to 387 s each on 16 vCPUs (AMD EPYC, Intel Xeon)."]}